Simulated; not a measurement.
{"reaction": "SiH2I2 + HN(CH3)2 → SiHI2N(CH3)2 + H2", "what": "Protolysis in the gas: the N(CH3)2 of HN(CH3)2 takes the place of H on Si, and that leaves with its H.", "about": "One reaction of two uncharged molecules in the gas. The first is a precursor for atomic layer or chemical vapour deposition, a fragment of one or the product of its earlier exchanges, and the other a co-reactant, etchant, by-product or radical that it may meet. Such reactions run where doses overlap, and are only analogues of those on a surface. The reaction was listed by rule, so the same pair may react faster in another way, and its molecules may never have been made. Each is taken as a monomer, though some, such as BH3 and many of Al's, dimerise. Formulas show which atoms are joined, and no multiple bonds.", "method": {"program": "PySCF 2.15.1, in Gaussian basis sets with density fitting. Elements beyond Kr have scalar-relativistic core potentials, and lighter ones no relativity.", "search": "The learned potential OrbMol-v2 searched each molecule's shapes, conformers and spins. It sought the path from random guesses with the bonds half made, and by drawing the free molecules together, and followed each saddle down on both sides. Isomers of one complex are taken to interconvert freely.", "structures": "The lowest few forms of each molecule and the lowest path's saddles were relaxed in ωB97X-D3(BJ), in def2-TZVP with def2-SVP on C and H. So were that path's intermediates, and the reactants' complex and the deepest one where the potential binds them by over 34 kJ/mol, in one whole spin. That functional also gave the harmonic vibrations (by finite differences), the dipoles, the Mayer bond orders and the Hirshfeld charges, whose free atoms are spherical, spin-restricted Hartree–Fock ones.", "energies": "Single points on those structures in def2-TZVPD, with no counterpoise correction. ωB97M-V is the main method, and each molecule has the spin that is lowest in it. Open shells are unrestricted, and so is a singlet saddle, pair's complex or molecule with a partly filled d shell, where ωB97X-D3(BJ) finds that lower. Those states were tested for stability only in that functional, from which the others start. The d⁰ molecules of Cr, Ru and Os were tested too, unless a doubt says otherwise, but are taken as open shells only where all four functionals prefer that by 8 kJ/mol or more, since exact exchange favours it. Other singlet molecules are restricted and untested. r²SCAN has no exact exchange, and usually puts barriers too low. Spin–orbit coupling is left out, but for the levels of free O, OH and halogen atoms, which are from separate first-order PBE0 runs in our DFT code.", "CCSD(T)": "On restricted Hartree–Fock orbitals with a frozen core, in def2-TZVPP, plus MP2's change on going to def2-QZVPP. It isn't extrapolated to a complete basis. Transition metals' outer s and p shells, and the d shells of Ga to Br and In to I, are correlated in these valence bases with no counterpoise correction, which overbinds their saddles and complexes (by up to 26 kJ/mol, or 39%, in a few tests in MP2).", "thermal_terms": "Ideal gases at 1 bar, of rigid rotors with unscaled harmonic vibrations, each in one conformer. The entropy of modes under about 100 cm⁻¹ is damped by Grimme's formula. All the methods share these terms.", "rates": "Transition-state theory from the free reactants over each saddle, with Eckart's tunnelling. That is in series with their meeting, as hard spheres 5 Å across, and with the products' parting, by detailed balance with such a meeting (or for a single product, with its falling apart at kT/h). They're forward rates, in the limit of high pressure, with any complex in a steady state. An error of 10 kJ/mol changes one eightfold at 300 °C. The shared entropies' error can be tenfold too, and isn't in the spread."}, "known_errors": ["Against measurements on small molecules, ωB97M-V missed three of our five marks. Its reaction enthalpies are off by 7 kJ/mol on average (8%) in 27 cases with no transition metal, which passed, and by 20 (24%) in 14 with one, which missed. Its 16 rates of abstraction are off threefold on average, which passed. Its 12 other rates are off twentyfold, and their changes between like cases by 106%, which missed. The worst are its only two of transition metals: Ti(NMe2)4 with NH3 is ten million times too slow, for no known reason, and Fe(CO)4 with H2, which changes spin, 20,000 times too fast. Its 20 activation energies are off by 7 kJ/mol (42%), which missed. In that order CCSD(T), which lacks that Ti case, is off by 6%, 16%, elevenfold, eightfold and 21%. Four more cases have no calculated rate. Nearly all the rates are of silanes and germanes, and none is of Mo, W, Ru, Rh or Ir, nor of an exchange between centres, a silylation, an addition to an oxo or a transfer of O.", "In 47 random cases with a rate, most of them small, a separate search from other random starts gave one over ten times higher in 1 (2%), by 300,000 times, and over ten times lower in 2.", "DFT refines only the potential's lowest saddle for a stage, unless that fails. "], "molecules": {"SiH2I2": {"spin": "singlet", "reacting_bonds": ["Si–H 1.48 Å, order 0.94"], "charges_e": ["Si +0.24"], "dipole_D": 0.84, "symmetry_number": 2}, "HN(CH3)2": {"spin": "singlet", "reacting_bonds": ["H–N 1.01 Å, order 0.98"], "dipole_D": 1.07, "symmetry_number": 1}, "SiHI2N(CH3)2": {"spin": "singlet", "reacting_bonds": ["Si–N 1.70 Å, order 1.25"], "charges_e": ["Si +0.29"], "dipole_D": 2.42, "symmetry_number": 1}, "H2": {"spin": "singlet", "reacting_bonds": ["H–H 0.76 Å, order 1.00"], "dipole_D": 0.0, "symmetry_number": 2}}, "reaction_enthalpy_at_298_K_kJ_mol": {"ωB97M-V": -64.2, "PW6B95-D3(BJ)": -62.6, "PBE0-D3(BJ)": -60.3, "r²SCAN-D4": -65.8, "CCSD(T)": -66.7, "range": "6.4 kJ/mol, 10% of their mean size", "signs": "agree"}, "of_which_zero_point_kJ_mol": -19.5, "reaction_entropy_at_298_K_J_mol_K": -41.9, "ωB97M-V_reaction_free_energy_at_1_bar_kJ_mol": {"100 °C": -48.0, "200 °C": -43.6, "300 °C": -39.4, "400 °C": -35.3}, "paths": [{"whole_spin": "singlet", "tries": 128, "path": "The lowest found. A lower one may exist.", "stages": [{"saddle_between": "the reactants' complex and the products' complex, by descents on the potential, whose saddle is like this one", "imaginary_mode_cm-1": "1517i", "enthalpy_over_the_free_reactants_at_298_K_kJ_mol": {"ωB97M-V": 111.4, "PW6B95-D3(BJ)": 111.1, "PBE0-D3(BJ)": 97.6, "r²SCAN-D4": 98.0, "CCSD(T)": 113.7, "range": "16.1 kJ/mol, 15% of their mean size", "signs": "agree"}, "of_which_zero_point_kJ_mol": -7.1, "entropy_at_298_K_J_mol_K": -171.5, "parting": ["Si–H 1.86 Å, order 0.48", "H–N 1.28 Å, order 0.38"], "forming": ["Si–N 1.83 Å, order 0.81", "H–H 1.07 Å, order 0.45"], "other_bonds_between_the_two": ["Si–H 1.88 Å, order 0.20"], "charge_on_the_first_reactants_atoms_e": -0.17, "structure_Å": "I 0.00 0.00 0.00; Si -0.72 -1.15 -2.11; H -1.74 -0.16 -2.51; H -1.42 -2.19 -3.48; I 1.39 -1.25 -3.28; C -0.27 -3.53 -0.61; H -0.67 -4.54 -0.46; H 0.66 -3.59 -1.19; H -0.05 -3.07 0.37; N -1.25 -2.73 -1.35; H -1.42 -2.82 -2.61; C -2.55 -2.61 -0.67; H -2.46 -2.01 0.25; H -2.92 -3.62 -0.42; H -3.27 -2.12 -1.34"}], "lowest_complexes_found": [{"what": "the reactants' complex", "enthalpy_over_the_free_reactants_at_298_K_kJ_mol": {"ωB97M-V": -35.8, "PW6B95-D3(BJ)": -32.9, "PBE0-D3(BJ)": -37.8, "r²SCAN-D4": -33.3, "range": "4.9 kJ/mol, 14% of their mean size", "signs": "agree"}, "entropy_at_298_K_J_mol_K": -161.8, "parting": ["Si–H 1.47 Å, order 0.94", "H–N 1.02 Å, order 0.95"], "forming": ["Si–N 2.19 Å, order 0.44", "H–H 2.72 Å, order 0.00"], "charge_on_the_first_reactants_atoms_e": -0.27}]}], "rates": {"°C": [100, 200, 300, 400], "log10_rate_constant_cm3_per_molecule_and_s": {"ωB97M-V": [-30.2, -27.1, -25.0, -23.5], "PW6B95-D3(BJ)": [-30.1, -27.1, -25.0, -23.4], "PBE0-D3(BJ)": [-28.2, -25.6, -23.8, -22.4], "r²SCAN-D4": [-28.3, -25.6, -23.8, -22.4], "CCSD(T)": [-30.5, -27.4, -25.2, -23.6], "range": [2.3, 1.8, 1.4, 1.2]}, "ωB97M-V_log10_chance_per_collision": [-20.7, -17.7, -15.6, -14.1], "ωB97M-V_limited_at_300_°C_by": "a saddle", "ωB97M-V_tunnelling_factor_at_the_highest_saddle": [7.2, 2.9, 2.0, 1.6]}, "run_times": ["search over shapes, conformers and spins, with the learned potential OrbMol-v2, 4 runs (2 to 13 atoms): 12 to 27 s each on 4 vCPUs (AMD EPYC, Intel Xeon).", "ωB97X-D3(BJ) relaxations and vibrations, and single points in four functionals, in PySCF, 3 runs (2 to 10 atoms): 8 to 118 s each on 4 vCPUs (AMD EPYC).", "ωB97X-D3(BJ) relaxations and vibrations, and single points in four functionals, in PySCF (13 atoms): 608 s on 8 vCPUs (Intel Xeon).", "search for a reaction's path, with the learned potential OrbMol-v2, 2 runs (15 atoms): 289 to 291 s each on 16 vCPUs (AMD EPYC).", "ωB97X-D3(BJ) saddle search and vibrations, and single points in four functionals, in PySCF (15 atoms): 877 s on 8 vCPUs (AMD EPYC).", "ωB97X-D3(BJ) relaxation of a complex, its vibrations, and single points in four functionals, in PySCF (15 atoms): 1,144 s on 8 vCPUs (Intel Xeon).", "CCSD(T) in a triple-zeta basis, and MP2 in that and a quadruple-zeta one, in PySCF (15 atoms): 1,713 s on 32 vCPUs (AMD EPYC).", "CCSD(T) in a triple-zeta basis, and MP2 in that and a quadruple-zeta one, in PySCF (5 atoms): 122 s on 8 vCPUs (AMD EPYC).", "CCSD(T) in a triple-zeta basis, and MP2 in that and a quadruple-zeta one, in PySCF, 2 runs (2 to 10 atoms): 4 to 91 s each on 4 vCPUs (AMD EPYC).", "CCSD(T) in a triple-zeta basis, and MP2 in that and a quadruple-zeta one, in PySCF (13 atoms): 1,818 s on 16 vCPUs (AMD EPYC)."]}